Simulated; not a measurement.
{"series": "On Ni(111) with an adatom, one Ni atom takes one hfac after another", "what_changes": "their number", "about": "These values are gathered from the members' own records, and the series may have further members that aren't given here. A pair of members is compared in the methods that have both. The methods disagree on it if two put it in opposite orders, each by more than any stated margin, and it's otherwise too close to tell if one is within that margin. Signs are counted likewise. A percentage is null where the mean size is within the margin. Agreement between methods doesn't show that they're right.", "quantities": [{"quantity": "the energy to take up the last ligand from its acid, in eV", "methods_and_checks": ["A model of a step in thermal atomic layer etching. Materials and reagents are varied systematically, so this pair needn't be a known or workable etch. Each value is the energy of its equation's right side less the left, so a large positive one is a very unfavourable step. What isn't in square brackets is a gas. Each gas is the one written molecule, though some would condense or form dimers, as those of Al and Ga do strongly. Plane-wave PAW DFT, with no zero-point terms. Learned potentials proposed the structures, r²SCAN+rVV10 converged them, and any other method is a single point on those. RPBE has no dispersion term, so can put a state that dispersion binds, as it does a large adsorbed molecule, far too high. This sort of step hasn't been checked against measurements on surfaces."], "members": [{"member": "1", "note": "[surface] + Hhfac → [Ni with 1 hfac] + 0.5 H₂. A ligand's carbon atoms bond to the terrace. The surface has reduced one hfac or more, by their Bader charges. hfac is hexafluoroacetylacetonate.", "r²SCAN+rVV10": -2.43, "rev-vdW-DF2": -1.47, "RPBE": 0.7}, {"member": "2", "note": "[Ni with 1 hfac] + Hhfac → [Ni with 2 hfac] + 0.5 H₂. A ligand's carbon atoms bond to the terrace. The surface has reduced one hfac or more, by their Bader charges. hfac is hexafluoroacetylacetonate. Its own record lists a doubt.", "r²SCAN+rVV10": -2.76, "rev-vdW-DF2": -1.63, "RPBE": 0.86}], "agreement": {"margin": 0.03, "rev-vdW-DF2 against r²SCAN+rVV10": {"on_each_member's_sign": {"agree": 2, "disagree": 0}, "on_each_pair's_order": {"agree": 1, "disagree": 0}, "mean_difference": 1.04, "mean_absolute_difference_as_percent_of_the_mean_size": 40.3, "mean_absolute_difference_in_changes_between_members_as_percent_of_their_mean_size": 51.5}, "RPBE against r²SCAN+rVV10": {"on_each_member's_sign": {"agree": 0, "disagree": 2}, "on_each_pair's_order": {"agree": 0, "disagree": 1}, "mean_difference": 3.38, "mean_absolute_difference_as_percent_of_the_mean_size": 130.1, "mean_absolute_difference_in_changes_between_members_as_percent_of_their_mean_size": 148.5}}}, {"quantity": "the energy for the atom to leave with its ligands, in eV", "methods_and_checks": ["A model of a step in thermal atomic layer etching. Materials and reagents are varied systematically, so this pair needn't be a known or workable etch. Each value is the energy of its equation's right side less the left, so a large positive one is a very unfavourable step. What isn't in square brackets is a gas. Each gas is the one written molecule, though some would condense or form dimers, as those of Al and Ga do strongly. Plane-wave PAW DFT, with no zero-point terms. Learned potentials proposed the structures, r²SCAN+rVV10 converged them, and any other method is a single point on those. RPBE has no dispersion term, so can put a state that dispersion binds, as it does a large adsorbed molecule, far too high. This sort of step hasn't been checked against measurements on surfaces."], "members": [{"member": "1", "note": "[Ni with 1 hfac] → [flat surface] + Ni(hfac). A ligand's carbon atoms bond to the terrace. The surface has reduced one hfac or more, by their Bader charges.", "r²SCAN+rVV10": 3.45, "rev-vdW-DF2": 2.65, "RPBE": 0.23}, {"member": "2", "note": "[Ni with 2 hfac] → [flat surface] + Ni(hfac)₂. A ligand's carbon atoms bond to the terrace. The surface has reduced one hfac or more, by their Bader charges. In r²SCAN+rVV10 another spin of Ni(hfac)₂ lies within 0.3 eV, which the other methods didn't calculate and may prefer. Its own record lists a doubt.", "r²SCAN+rVV10": 4.05, "rev-vdW-DF2": 2.31, "RPBE": -2.1}], "agreement": {"margin": 0.03, "rev-vdW-DF2 against r²SCAN+rVV10": {"on_each_member's_sign": {"agree": 2, "disagree": 0}, "on_each_pair's_order": {"agree": 0, "disagree": 1}, "mean_difference": -1.27, "mean_absolute_difference_as_percent_of_the_mean_size": 33.9, "mean_absolute_difference_in_changes_between_members_as_percent_of_their_mean_size": 156.7}, "RPBE against r²SCAN+rVV10": {"on_each_member's_sign": {"agree": 1, "disagree": 1}, "on_each_pair's_order": {"agree": 0, "disagree": 1}, "mean_difference": -4.69, "mean_absolute_difference_as_percent_of_the_mean_size": 124.9, "mean_absolute_difference_in_changes_between_members_as_percent_of_their_mean_size": 488.3}}}, {"quantity": "the energy of the whole removal from this site, in eV", "methods_and_checks": ["A model of a step in thermal atomic layer etching. Materials and reagents are varied systematically, so this pair needn't be a known or workable etch. Each value is the energy of its equation's right side less the left, so a large positive one is a very unfavourable step. What isn't in square brackets is a gas. Each gas is the one written molecule, though some would condense or form dimers, as those of Al and Ga do strongly. Plane-wave PAW DFT, with no zero-point terms. Learned potentials proposed the structures, r²SCAN+rVV10 converged them, and any other method is a single point on those. RPBE has no dispersion term, so can put a state that dispersion binds, as it does a large adsorbed molecule, far too high. This sort of step hasn't been checked against measurements on surfaces."], "members": [{"member": "1", "note": "[surface] + Hhfac → [flat surface] + Ni(hfac) + 0.5 H₂.", "r²SCAN+rVV10": 1.02, "rev-vdW-DF2": 1.18, "RPBE": 0.93}, {"member": "2", "note": "[surface] + 2 Hhfac → [flat surface] + Ni(hfac)₂ + H₂. In r²SCAN+rVV10 another spin of Ni(hfac)₂ lies within 0.3 eV, which the other methods didn't calculate and may prefer. Its own record lists a doubt.", "r²SCAN+rVV10": -1.15, "rev-vdW-DF2": -0.79, "RPBE": -0.54}], "agreement": {"margin": 0.03, "rev-vdW-DF2 against r²SCAN+rVV10": {"on_each_member's_sign": {"agree": 2, "disagree": 0}, "on_each_pair's_order": {"agree": 1, "disagree": 0}, "mean_difference": 0.26, "mean_absolute_difference_as_percent_of_the_mean_size": 24.0, "mean_absolute_difference_in_changes_between_members_as_percent_of_their_mean_size": 9.2}, "RPBE against r²SCAN+rVV10": {"on_each_member's_sign": {"agree": 2, "disagree": 0}, "on_each_pair's_order": {"agree": 1, "disagree": 0}, "mean_difference": 0.26, "mean_absolute_difference_as_percent_of_the_mean_size": 32.3, "mean_absolute_difference_in_changes_between_members_as_percent_of_their_mean_size": 32.3}}}, {"quantity": "the energy of the whole removal from the bulk crystal, in eV", "methods_and_checks": ["A model of a step in thermal atomic layer etching. Materials and reagents are varied systematically, so this pair needn't be a known or workable etch. Each value is the energy of its equation's right side less the left, so a large positive one is a very unfavourable step. What isn't in square brackets is a gas. Each gas is the one written molecule, though some would condense or form dimers, as those of Al and Ga do strongly. Plane-wave PAW DFT, with no zero-point terms. Learned potentials proposed the structures, r²SCAN+rVV10 converged them, and any other method is a single point on those. RPBE has no dispersion term, so can put a state that dispersion binds, as it does a large adsorbed molecule, far too high. This sort of step hasn't been checked against measurements on surfaces."], "members": [{"member": "1", "note": "[Ni's share of the crystal] + Hhfac → Ni(hfac) + 0.5 H₂.", "r²SCAN+rVV10": 2.33, "rev-vdW-DF2": 2.32, "RPBE": 1.93}, {"member": "2", "note": "[Ni's share of the crystal] + 2 Hhfac → Ni(hfac)₂ + H₂. In r²SCAN+rVV10 another spin of Ni(hfac)₂ lies within 0.3 eV, which the other methods didn't calculate and may prefer. Its own record lists a doubt.", "r²SCAN+rVV10": 0.16, "rev-vdW-DF2": 0.35, "RPBE": 0.46}], "agreement": {"margin": 0.03, "rev-vdW-DF2 against r²SCAN+rVV10": {"on_each_member's_sign": {"agree": 2, "disagree": 0}, "on_each_pair's_order": {"agree": 1, "disagree": 0}, "mean_difference": 0.09, "mean_absolute_difference_as_percent_of_the_mean_size": 8.0, "mean_absolute_difference_in_changes_between_members_as_percent_of_their_mean_size": 9.2}, "RPBE against r²SCAN+rVV10": {"on_each_member's_sign": {"agree": 2, "disagree": 0}, "on_each_pair's_order": {"agree": 1, "disagree": 0}, "mean_difference": -0.05, "mean_absolute_difference_as_percent_of_the_mean_size": 28.1, "mean_absolute_difference_in_changes_between_members_as_percent_of_their_mean_size": 32.3}}}]}